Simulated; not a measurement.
{"formula": "Sn3O4", "space_group": "P4_2/mbc", "property": "band gap", "method": {"name": "HSE06, without phonons or spin–orbit coupling, but for the values that name the coupling", "program": "dft", "known_error": "In our tests on 31 oxides and halides of Zn, Cd, Ga, In, Ge, Sn or Sb, HSE06's gap was nearly always narrower than the measured one, by 0.55 eV on average."}, "notes": ["The change that spin–orbit coupling makes to the gap is from HSE06 made self-consistent with it."], "structure": {"cell": {"a": 8.679, "c": 6.221}, "sites": [["Sn", "4d", 0, 0.5, 0.25], ["Sn", "8h", 0.1482, 0.1657, 0], ["O", "8g", 0.3314, 0.8314, 0.25], ["O", "8h", 0.1002, 0.6245, 0]], "relaxed_in": "r²SCAN", "starting_structure": "a guess, made by putting other elements into another crystal's structure, and relaxing or resizing it with learned potentials"}, "values": {"band_gap_eV": 2.36, "gap_type": "indirect", "valence_top_at": "M", "conduction_bottom_at": "Γ", "least_direct_gap_eV": 2.44, "least_direct_gap_at": "Γ", "band_gap_with_spin_orbit_eV": 2.35, "least_direct_gap_with_spin_orbit_eV": 2.42}, "measured": ["Measured on Sn3O4 (phase not stated): band gap 2.9 eV (approximate value).", "Measured on Sn3O4 (phase not stated): optical gap 2.73 eV (microwave-hydrothermal flower-like microspheres)."], "ground_state": {"method": "r²SCAN", "program": "dft", "energy_above_hull_meV_per_atom": 38, "band_gap_eV": 1.85, "band_gap_with_spin_orbit_eV": 1.85, "magnetic_order": "none"}, "notes_on_the_results": {"notes": ["The remaining notes are on the crystal's structure and ground state.", "The crystal's relaxation began in space group Pbam with 28 atoms in the primitive cell, and ended within 0.03 Å of the higher symmetry of space group P4_2/mbc."]}, "run_times": {"this_property": ["HSE06 single point with band energies (28 atoms, 36 k-points, bands at 5 k-points): 44 s on 32 vCPUs (AMD EPYC).", "HSE06 single point with band energies (28 atoms, 12 k-points, bands at 1 k-point): 27 s on 16 vCPUs (AMD EPYC).", "HSE06+SOC single point with band energies (28 atoms, 12 k-points, bands at 1 k-point): 8.4 min on 8 vCPUs (AMD EPYC).", "Together these used 98 vCPU-minutes."]}}